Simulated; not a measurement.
{"subject": "Diffusion of Ga along the Σ5 (310)[001] symmetric tilt boundary of Rh (fcc)", "series": ["Solutes and the host's own atoms diffusing along the Σ5 (310)[001] symmetric tilt boundary of Rh (fcc), in which the moving element changes", "Diffusion of Ga along grain boundaries of Rh (fcc), in which the boundary changes", "Diffusion of Ga along the Σ5 (310)[001] symmetric tilt boundary of metals, in which the host changes"], "method": "Plane-wave PAW r²SCAN, at a cutoff of 450 eV, with no spin–orbit coupling, zero-point energy, tunnelling or entropy. The periodic cell has 152 sites and one defect, 9.7 Å from its images. Its size is fixed, as are the atoms at its second boundary, 11.8 Å away. The perfect crystal's cell has 108 sites, and meshes that are about as dense. A learned potential proposed the defect's forms and the hops between them, some of several atoms at once, within about 4.5 Å of the boundary. An optimiser of ours then relaxed on r²SCAN's forces the forms that might be lowest, and the forms and saddles of the lowest routes, aiming at 0.03 eV/Å, on 4 k-points and with a Gaussian smearing of 0.25 eV. Those runs had no spin. It passed by those of the host's hops that the potential, corrected by the case's DFT results, put about 0.3 eV or more under their route's top. Hops in which atoms pass from site to site in a ring round the cell were left out. Each relaxed hop was traced from end to end, in steps that move no atom by more than about 1 Å, so a short one may have no points but its ends and its top. No frequencies were calculated. Each energy is a single point on 28 k-points, with a search for lower electronic states, extrapolated from a smearing of 0.15 eV. There the program solves a few k-points and interpolates to the rest, and the search's trials take a coarser mesh. The other methods are such single points on r²SCAN's deciding structures, on 28 k-points, scaled to their own volume of Rh: PBEsol (360 eV, lengths × 0.9943) and RPBE (360 eV, lengths × 1.0142). Lengths, charges and moments are r²SCAN's. A route is a chain of hops that carries Ga on without end, at least partly along the named direction, and its migration barrier is its highest point over that defect's lowest form. A guest and its vacancy or extra atom travel together, within about half the cell's width, so routes on which they part are left out. Each activation energy counts from the lowest state in its own cell, so where the boundary binds the mover it can have a higher one than the crystal and still carry more. An activation energy adds the cost of forming that defect from the lowest state of Ga in the same cell, with the host's atoms taken from or given to the perfect crystal.", "known_errors": "In random cases without a gap, a second search, twice as hard and on another potential, changed the easiest direction's value by 0.03 eV on average (2% of the mean value), and by over 0.1 eV in 4 of 32, and the other direction's by 0.02 eV on average (1% of the mean value), and by over 0.1 eV in 3 of 32. In tests, mostly of metals' grain boundaries, a new search in a cell of about twice the area changed the easiest direction's value by 0.15 eV on average (8% of the mean value), and by over 0.1 eV in 7 of 12, and the other direction's by 0.13 eV on average (6% of the mean value), and by over 0.1 eV in 3 of 11. One ordered boundary or interface at 0 K isn't a real one, which is more disordered and has many routes.", "lab_check": "This sort missed its lab check, of activation energies in metals. Differences between guests in one metal were off by 0.41 eV, or 148% of their measured size. Differences between metals' self-diffusion were off by 0.50 eV, or 54% of their measured size. Most guests' measurements are of the triple product, which includes segregation, and were compared with the route's top over the guest in the perfect crystal. The median of three of our higher-energy boundaries stood for a polycrystal. Each was taken in its easiest direction, though a real polycrystal needs the harder ones too.", "clean_boundary": {"method": "r²SCAN", "crystal": "fcc", "sigma": 5, "disorientation_deg": 36.87, "energy_J_m2": 1.458, "excess_volume_A": 0.35, "work_of_separation_J_m2": 4.14, "roomiest_hole_radius_A": 2.08, "roomiest_hole_radius_in_the_bulk_A": 1.9, "repeat_in_coincidence_cells": 1, "found_by": "A search of 3,467 trials on interatomic potentials, ranked by the learned PET-MAD, varied the grains' slide, the boundary's number of atoms and its repeat, at the crystal's composition. r²SCAN relaxed the lowest candidates, and this is the lowest of those that ended soundly, or the simplest that ties with it."}, "in_the_perfect_crystal": [{"defect": "Ga on a site", "searched": {"PET-MAD": {"starts": 5, "forms": 1}, "r²SCAN": {"forms": 1}}, "forms": [{"form": "A", "Ga": {"neighbours_A": {"Rh": [2.69, 2.69, 2.69, 2.69, 2.69, 2.69, 2.69, 2.69, 2.69, 2.69, 2.69, 2.69]}, "next_atom_beyond_those_A": 3.79, "Voronoi_volume_A3": 13.7, "from_the_nearest_Rh_site_A": 0.0, "Bader_charge_e": 0.68}, "over_the_lowest_form_eV": {"r²SCAN": 0.0}}], "lowest_form_over_the_lowest_state_of_Ga_here_eV": {"r²SCAN": 0.0, "PBEsol": 0.0, "RPBE": 0.0}}, {"defect": "Ga in place of Rh, with one Rh vacancy", "searched": {"PET-MAD": {"starts": 20, "forms": 4, "paths": 8}, "r²SCAN": {"forms": 3, "paths": 2}}, "forms": [{"form": "A", "Ga": {"neighbours_A": {"Rh": [2.63, 2.63, 2.63, 2.63, 2.68, 2.68, 2.73, 2.73, 2.73, 2.73, 2.77]}, "next_atom_beyond_those_A": 3.7, "Voronoi_volume_A3": 14.8, "from_the_nearest_Rh_site_A": 0.09, "Bader_charge_e": 0.65}, "emptiest_Rh_site_before_it_was_emptied": {"neighbours_A": {"Rh": [2.69, 2.69, 2.69, 2.69, 2.69, 2.69, 2.69, 2.69, 2.69, 2.69, 2.69, 2.69]}, "next_atom_beyond_those_A": 3.8, "Voronoi_volume_A3": 13.7}, "nearest_atom_to_that_site_now_A": 2.59, "Ga_to_that_A": 2.59, "over_the_lowest_form_eV": {"r²SCAN": 0.0}}, {"form": "B", "Ga": {"neighbours_A": {"Rh": [2.67, 2.67, 2.67, 2.67, 2.69, 2.69, 2.7, 2.7, 2.7, 2.7, 2.7, 2.74]}, "next_atom_beyond_those_A": 3.77, "Voronoi_volume_A3": 13.8, "from_the_nearest_Rh_site_A": 0.04, "Bader_charge_e": 0.69}, "emptiest_Rh_site_before_it_was_emptied": {"neighbours_A": {"Rh": [2.69, 2.69, 2.69, 2.69, 2.69, 2.69, 2.69, 2.69, 2.69, 2.69, 2.69, 2.69]}, "next_atom_beyond_those_A": 3.8, "Voronoi_volume_A3": 13.7}, "nearest_atom_to_that_site_now_A": 2.63, "Ga_to_that_A": 5.34, "over_the_lowest_form_eV": {"r²SCAN": 0.05}}], "lowest_form_over_the_lowest_state_of_Ga_here_eV": {"r²SCAN": 1.72, "PBEsol": 1.93, "RPBE": 1.6}, "main_hops": [{"hop": 1, "between_forms": ["A", "A"], "atoms_that_move_A": [["Ga", 2.5]], "Ga_at_the_top": {"neighbours_A": {"Rh": [2.4, 2.41, 2.41, 2.41]}, "next_atom_beyond_those_A": 2.94, "Voronoi_volume_A3": 17.0, "Bader_charge_e": 0.72}, "top_over_its_two_ends_eV": {"r²SCAN": [0.57, 0.57]}, "top_over_the_lowest_form_eV": {"r²SCAN": 0.57}}, {"hop": 2, "between_forms": ["A", "A"], "atoms_that_move_A": [["Rh", 2.63]], "Rh_at_the_top": {"neighbours_A": {"Ga": [2.41], "Rh": [2.45, 2.48, 2.55, 2.82, 2.82, 3.03, 3.03]}, "next_atom_beyond_those_A": 3.42, "Voronoi_volume_A3": 17.3, "Bader_charge_e": -0.05}, "top_over_its_two_ends_eV": {"r²SCAN": [1.64, 1.64]}, "top_over_the_lowest_form_eV": {"r²SCAN": 1.64}}], "lowest_route_in_any_direction": {"hops_in_a_repeat": 4, "repeat_A": 2.69, "highest_hop": 2, "migration_barrier_eV": {"r²SCAN": 1.64, "PBEsol": 1.78, "RPBE": 1.54}}}, {"defect": "Ga as an interstitial, or on a site beside an interstitial Rh atom", "not_calculated": "The learned potential put this defect's forms, and any routes that it found, over 1 eV above another's."}], "at_the_boundary": [{"defect": "Ga on a site", "searched": {"PET-MAD": {"starts": 23, "forms": 7}, "r²SCAN": {"forms": 4}}, "forms": [{"form": "A", "Ga": {"height_A": 1.85, "neighbours_A": {"Rh": [2.43, 2.55, 2.57, 2.57, 2.59, 2.6, 2.69, 2.69, 2.76, 2.77]}, "next_atom_beyond_those_A": 3.6, "Voronoi_volume_A3": 14.0, "from_the_nearest_Rh_site_A": 0.09, "Bader_charge_e": 0.65}, "over_the_lowest_form_eV": {"r²SCAN": 0.0}}, {"form": "B", "Ga": {"height_A": 0.6, "neighbours_A": {"Rh": [2.43, 2.56, 2.56, 2.6, 2.61, 2.69, 2.69, 2.72, 2.72]}, "next_atom_beyond_those_A": 3.23, "Voronoi_volume_A3": 14.2, "from_the_nearest_Rh_site_A": 0.02, "Bader_charge_e": 0.56}, "over_the_lowest_form_eV": {"r²SCAN": 0.03}}], "lowest_form_over_the_lowest_state_of_Ga_here_eV": {"r²SCAN": 0.0, "PBEsol": 0.0, "RPBE": 0.0}}, {"defect": "Ga in place of Rh, with one Rh vacancy", "searched": {"PET-MAD": {"starts": 167, "forms": 151, "paths": 559}, "r²SCAN": {"forms": 24, "paths": 22, "further_tops_looked_at": 23}}, "forms": [{"form": "A", "Ga": {"height_A": 0.64, "neighbours_A": {"Rh": [2.49, 2.49, 2.5, 2.57, 2.58, 2.68, 2.77, 2.88, 2.89]}, "next_atom_beyond_those_A": 3.49, "Voronoi_volume_A3": 15.2, "from_the_nearest_Rh_site_A": 0.35, "Bader_charge_e": 0.54}, "emptiest_Rh_site_before_it_was_emptied": {"height_A": 1.77, "neighbours_A": {"Rh": [2.45, 2.6, 2.63, 2.63, 2.64, 2.64, 2.67, 2.67, 2.72, 2.72]}, "next_atom_beyond_those_A": 3.56, "Voronoi_volume_A3": 14.3}, "nearest_atom_to_that_site_now_A": 2.21, "Ga_to_that_A": 2.27, "over_the_lowest_form_eV": {"r²SCAN": 0.0}}, {"form": "B", "Ga": {"height_A": 0.61, "neighbours_A": {"Rh": [2.43, 2.54, 2.57, 2.59, 2.63, 2.64, 2.66, 2.68, 2.69]}, "next_atom_beyond_those_A": 3.19, "Voronoi_volume_A3": 13.9, "from_the_nearest_Rh_site_A": 0.05, "Bader_charge_e": 0.57}, "emptiest_Rh_site_before_it_was_emptied": {"height_A": 1.77, "neighbours_A": {"Rh": [2.45, 2.6, 2.63, 2.63, 2.64, 2.64, 2.67, 2.67, 2.72, 2.72]}, "next_atom_beyond_those_A": 3.56, "Voronoi_volume_A3": 14.3}, "nearest_atom_to_that_site_now_A": 2.18, "Ga_to_that_A": 4.63, "over_the_lowest_form_eV": {"r²SCAN": 0.04}}, {"form": "C", "Ga": {"height_A": 1.85, "neighbours_A": {"Rh": [2.43, 2.54, 2.56, 2.56, 2.57, 2.61, 2.69, 2.71, 2.75, 2.77]}, "next_atom_beyond_those_A": 3.59, "Voronoi_volume_A3": 13.9, "from_the_nearest_Rh_site_A": 0.08, "Bader_charge_e": 0.65}, "emptiest_Rh_site_before_it_was_emptied": {"height_A": 1.77, "neighbours_A": {"Rh": [2.45, 2.6, 2.63, 2.63, 2.64, 2.64, 2.67, 2.67, 2.72, 2.72]}, "next_atom_beyond_those_A": 3.56, "Voronoi_volume_A3": 14.3}, "nearest_atom_to_that_site_now_A": 2.16, "Ga_to_that_A": 6.04, "over_the_lowest_form_eV": {"r²SCAN": 0.06}}, {"form": "D", "Ga": {"height_A": 1.85, "neighbours_A": {"Rh": [2.41, 2.56, 2.56, 2.56, 2.58, 2.58, 2.69, 2.7, 2.78, 2.84]}, "next_atom_beyond_those_A": 3.59, "Voronoi_volume_A3": 14.1, "from_the_nearest_Rh_site_A": 0.1, "Bader_charge_e": 0.64}, "emptiest_Rh_site_before_it_was_emptied": {"height_A": 1.77, "neighbours_A": {"Rh": [2.45, 2.6, 2.63, 2.63, 2.64, 2.64, 2.67, 2.67, 2.72, 2.72]}, "next_atom_beyond_those_A": 3.56, "Voronoi_volume_A3": 14.3}, "nearest_atom_to_that_site_now_A": 2.17, "Ga_to_that_A": 3.8, "over_the_lowest_form_eV": {"r²SCAN": 0.07}}, {"form": "E", "Ga": {"height_A": 0.6, "neighbours_A": {"Rh": [2.4, 2.53, 2.55, 2.58, 2.58, 2.65, 2.71, 2.72, 2.74]}, "next_atom_beyond_those_A": 3.22, "Voronoi_volume_A3": 14.0, "from_the_nearest_Rh_site_A": 0.03, "Bader_charge_e": 0.57}, "emptiest_Rh_site_before_it_was_emptied": {"height_A": 0.58, "neighbours_A": {"Rh": [2.45, 2.59, 2.59, 2.6, 2.61, 2.7, 2.7, 2.72, 2.72]}, "next_atom_beyond_those_A": 3.22, "Voronoi_volume_A3": 14.4}, "nearest_atom_to_that_site_now_A": 2.23, "Ga_to_that_A": 4.98, "over_the_lowest_form_eV": {"r²SCAN": 0.21}}, {"form": "F", "Ga": {"height_A": 1.78, "neighbours_A": {"Rh": [2.39, 2.56, 2.56, 2.56, 2.62, 2.63, 2.7, 2.8, 2.81]}, "next_atom_beyond_those_A": 3.44, "Voronoi_volume_A3": 15.2, "from_the_nearest_Rh_site_A": 0.05, "Bader_charge_e": 0.62}, "emptiest_Rh_site_before_it_was_emptied": {"height_A": 0.58, "neighbours_A": {"Rh": [2.45, 2.59, 2.59, 2.6, 2.61, 2.7, 2.7, 2.72, 2.72]}, "next_atom_beyond_those_A": 3.22, "Voronoi_volume_A3": 14.4}, "nearest_atom_to_that_site_now_A": 2.21, "Ga_to_that_A": 2.56, "over_the_lowest_form_eV": {"r²SCAN": 0.25}}, {"form": "G", "Ga": {"height_A": 1.86, "neighbours_A": {"Rh": [2.42, 2.52, 2.54, 2.54, 2.59, 2.61, 2.68, 2.73, 2.87]}, "next_atom_beyond_those_A": 3.59, "Voronoi_volume_A3": 15.2, "from_the_nearest_Rh_site_A": 0.11, "Bader_charge_e": 0.63}, "emptiest_Rh_site_before_it_was_emptied": {"height_A": 2.27, "neighbours_A": {"Rh": [2.59, 2.59, 2.67, 2.67, 2.68, 2.68, 2.69, 2.7, 2.71, 2.71, 2.73]}, "next_atom_beyond_those_A": 3.31, "Voronoi_volume_A3": 14.2}, "nearest_atom_to_that_site_now_A": 2.4, "Ga_to_that_A": 2.64, "over_the_lowest_form_eV": {"r²SCAN": 0.28}}, {"form": "H", "Ga": {"height_A": 0.39, "neighbours_A": {"Rh": [2.54, 2.56, 2.59, 2.67, 2.89, 2.91, 2.94, 2.99, 3.14, 3.18]}, "next_atom_beyond_those_A": 3.24, "Voronoi_volume_A3": 17.3, "from_the_nearest_Rh_site_A": 0.71, "Bader_charge_e": 0.64}, "emptiest_Rh_site_before_it_was_emptied": {"height_A": 0.58, "neighbours_A": {"Rh": [2.45, 2.59, 2.59, 2.6, 2.61, 2.7, 2.7, 2.72, 2.72]}, "next_atom_beyond_those_A": 3.22, "Voronoi_volume_A3": 14.4}, "nearest_atom_to_that_site_now_A": 2.09, "Ga_to_that_A": 2.09, "over_the_lowest_form_eV": {"r²SCAN": 0.37}}, {"form": "I", "Ga": {"height_A": 1.78, "neighbours_A": {"Rh": [2.45, 2.55, 2.58, 2.6, 2.62, 2.63, 2.69, 2.71, 2.73, 2.77]}, "next_atom_beyond_those_A": 3.59, "Voronoi_volume_A3": 14.2, "from_the_nearest_Rh_site_A": 0.05, "Bader_charge_e": 0.65}, "emptiest_Rh_site_before_it_was_emptied": {"height_A": 2.27, "neighbours_A": {"Rh": [2.59, 2.59, 2.67, 2.67, 2.68, 2.68, 2.69, 2.7, 2.71, 2.71, 2.73]}, "next_atom_beyond_those_A": 3.31, "Voronoi_volume_A3": 14.2}, "nearest_atom_to_that_site_now_A": 2.44, "Ga_to_that_A": 4.63, "over_the_lowest_form_eV": {"r²SCAN": 0.44}}, {"form": "J", "Ga": {"height_A": 1.11, "neighbours_A": {"Rh": [2.39, 2.42, 2.47, 2.54, 2.54, 2.58, 2.92, 2.93]}, "next_atom_beyond_those_A": 3.38, "Voronoi_volume_A3": 15.7, "from_the_nearest_Rh_site_A": 1.67, "Bader_charge_e": 0.62}, "emptiest_Rh_site_before_it_was_emptied": {"height_A": 1.77, "neighbours_A": {"Rh": [2.45, 2.6, 2.63, 2.63, 2.64, 2.64, 2.67, 2.67, 2.72, 2.72]}, "next_atom_beyond_those_A": 3.56, "Voronoi_volume_A3": 14.3}, "nearest_atom_to_that_site_now_A": 2.02, "Ga_to_that_A": 2.02, "host_atoms_well_off_their_sites": 1, "over_the_lowest_form_eV": {"r²SCAN": 0.56}}], "lowest_form_over_the_lowest_state_of_Ga_here_eV": {"r²SCAN": 1.25, "PBEsol": 1.33, "RPBE": 1.12}, "main_hops": [{"hop": 1, "between_forms": ["D", "J"], "atoms_that_move_A": [["Ga", 2.04], ["Rh", 0.86]], "Ga_at_the_top": {"height_A": 1.4, "neighbours_A": {"Rh": [2.35, 2.38, 2.42, 2.5, 2.67, 2.78, 2.92]}, "next_atom_beyond_those_A": 3.2, "Voronoi_volume_A3": 15.9, "Bader_charge_e": 0.63}, "top_over_its_two_ends_eV": {"r²SCAN": [0.7, 0.21]}, "top_over_the_lowest_form_eV": {"r²SCAN": 0.77}}, {"hop": 2, "between_forms": ["C", "one that isn't listed"], "atoms_that_move_A": [["Rh", 2.31]], "Rh_at_the_top": {"height_A": 1.11, "neighbours_A": {"Rh": [2.44, 2.44, 2.45]}, "next_atom_beyond_those_A": 2.81, "Voronoi_volume_A3": 17.4, "Bader_charge_e": 0.03}, "top_over_the_lowest_form_eV": {"r²SCAN": 0.87}}, {"hop": 3, "between_forms": ["G", "D"], "atoms_that_move_A": [["Rh", 2.67]], "Rh_at_the_top": {"height_A": 1.59, "neighbours_A": {"Rh": [2.43, 2.5, 2.5, 2.66, 2.67, 2.82, 3.02], "Ga": [2.92]}, "next_atom_beyond_those_A": 3.14, "Voronoi_volume_A3": 16.8, "Bader_charge_e": 0.01}, "top_over_its_two_ends_eV": {"r²SCAN": [0.6, 0.8]}, "top_over_the_lowest_form_eV": {"r²SCAN": 0.87}}, {"hop": 4, "between_forms": ["F", "G"], "atoms_that_move_A": [["Rh", 2.35]], "Rh_at_the_top": {"height_A": 1.26, "neighbours_A": {"Ga": [2.44], "Rh": [2.57, 2.59, 2.64, 2.64]}, "next_atom_beyond_those_A": 2.99, "Voronoi_volume_A3": 17.7, "Bader_charge_e": -0.05}, "top_over_its_two_ends_eV": {"r²SCAN": [0.62, 0.6]}, "top_over_the_lowest_form_eV": {"r²SCAN": 0.87}}, {"hop": 5, "between_forms": ["one that isn't listed", "one that isn't listed"], "atoms_that_move_A": [["Rh", 2.22]], "Rh_at_the_top": {"height_A": 0.56, "neighbours_A": {"Rh": [2.43, 2.52, 2.52, 2.66, 2.7, 2.78]}, "next_atom_beyond_those_A": 3.08, "Voronoi_volume_A3": 17.9, "Bader_charge_e": 0.01}, "top_over_the_lowest_form_eV": {"r²SCAN": 0.88}}, {"hop": 6, "between_forms": ["H", "E"], "atoms_that_move_A": [["Rh", 2.46], ["Ga", 2.1]], "Ga_at_the_top": {"height_A": 0.06, "neighbours_A": {"Rh": [2.4, 2.51, 2.51, 2.61, 2.68, 2.7, 2.88, 3.07, 3.11]}, "next_atom_beyond_those_A": 3.47, "Voronoi_volume_A3": 16.3, "Bader_charge_e": 0.66}, "top_over_its_two_ends_eV": {"r²SCAN": [0.52, 0.68]}, "top_over_the_lowest_form_eV": {"r²SCAN": 0.89}}, {"hop": 7, "between_forms": ["C", "I"], "atoms_that_move_A": [["Rh", 2.64]], "Rh_at_the_top": {"height_A": 1.58, "neighbours_A": {"Rh": [2.43, 2.49, 2.52, 2.63, 2.67, 2.75, 2.8]}, "next_atom_beyond_those_A": 3.08, "Voronoi_volume_A3": 16.8, "Bader_charge_e": 0.04}, "top_over_its_two_ends_eV": {"r²SCAN": [0.86, 0.48]}, "top_over_the_lowest_form_eV": {"r²SCAN": 0.92}}], "lowest_route_along_[001]": {"hops_in_a_repeat": 8, "repeat_A": {"[001]": 3.8, "[1-30]": 0.0}, "highest_hop": 4, "migration_barrier_eV": {"r²SCAN": 0.87, "PBEsol": 0.97, "RPBE": 0.83}}, "lowest_route_along_[1-30]": {"hops_in_a_repeat": 32, "repeat_A": {"[001]": 0.0, "[1-30]": 6.01}, "highest_hop": 7, "migration_barrier_eV": {"r²SCAN": 0.92, "PBEsol": 1.08, "RPBE": 0.89}}}, {"defect": "Ga as an interstitial, or on a site beside an interstitial Rh atom", "searched": {"PET-MAD": {"starts": 146, "forms": 45, "paths": 652}, "r²SCAN": {"forms": 10, "paths": 11, "further_tops_looked_at": 2}}, "forms": [{"form": "A", "Ga": {"height_A": 0.81, "neighbours_A": {"Rh": [2.38, 2.38, 2.44, 2.44, 2.5, 2.51, 2.51, 2.71]}, "next_atom_beyond_those_A": 3.07, "Voronoi_volume_A3": 12.9, "from_the_nearest_Rh_site_A": 1.68, "Bader_charge_e": 0.64}, "host_atoms_well_off_their_sites": 1, "over_the_lowest_form_eV": {"r²SCAN": 0.0}}, {"form": "B", "Ga": {"height_A": 1.84, "neighbours_A": {"Rh": [2.4, 2.4, 2.5, 2.51, 2.57, 2.57, 2.58, 2.68, 2.88]}, "next_atom_beyond_those_A": 3.13, "Voronoi_volume_A3": 13.6, "from_the_nearest_Rh_site_A": 0.41, "Bader_charge_e": 0.66}, "Rh_atom_farthest_off_a_site": {"height_A": 0.9, "neighbours_A": {"Ga": [2.4], "Rh": [2.45, 2.48, 2.5, 2.51, 2.54, 2.62, 2.64, 2.8, 2.97]}, "next_atom_beyond_those_A": 3.4, "Voronoi_volume_A3": 13.1, "from_the_nearest_Rh_site_A": 1.75}, "Ga_to_that_A": 2.4, "host_atoms_well_off_their_sites": 2, "over_the_lowest_form_eV": {"r²SCAN": 0.39}}, {"form": "C", "Ga": {"height_A": 1.74, "neighbours_A": {"Rh": [2.49, 2.54, 2.66, 2.66, 2.67, 2.67, 2.69, 2.69, 2.7, 2.7]}, "next_atom_beyond_those_A": 3.58, "Voronoi_volume_A3": 14.5, "from_the_nearest_Rh_site_A": 0.04, "Bader_charge_e": 0.65}, "Rh_atom_farthest_off_a_site": {"height_A": 1.21, "neighbours_A": {"Rh": [2.45, 2.49, 2.51, 2.54, 2.63, 2.63, 2.74, 2.81, 2.84]}, "next_atom_beyond_those_A": 3.11, "Voronoi_volume_A3": 14.5, "from_the_nearest_Rh_site_A": 1.45}, "Ga_to_that_A": 4.56, "host_atoms_well_off_their_sites": 4, "over_the_lowest_form_eV": {"r²SCAN": 0.6}}, {"form": "D", "Ga": {"height_A": 0.1, "neighbours_A": {"Rh": [2.45, 2.47, 2.49, 2.65, 2.66, 2.75, 2.76, 2.78, 2.78, 2.85]}, "next_atom_beyond_those_A": 3.22, "Voronoi_volume_A3": 14.5, "from_the_nearest_Rh_site_A": 1.1, "Bader_charge_e": 0.67}, "Rh_atom_farthest_off_a_site": {"height_A": 1.15, "neighbours_A": {"Ga": [2.45], "Rh": [2.45, 2.52, 2.55, 2.6, 2.67, 2.72, 2.81, 2.89, 2.95]}, "next_atom_beyond_those_A": 3.36, "Voronoi_volume_A3": 14.3, "from_the_nearest_Rh_site_A": 1.57}, "Ga_to_that_A": 2.45, "host_atoms_well_off_their_sites": 3, "over_the_lowest_form_eV": {"r²SCAN": 0.64}}, {"form": "E", "Ga": {"height_A": 1.05, "neighbours_A": {"Rh": [2.55, 2.59, 2.68, 2.71, 2.71, 2.72, 2.72, 2.73, 2.73, 2.78]}, "next_atom_beyond_those_A": 3.45, "Voronoi_volume_A3": 15.4, "from_the_nearest_Rh_site_A": 0.07, "Bader_charge_e": 0.63}, "Rh_atom_farthest_off_a_site": {"height_A": 0.8, "neighbours_A": {"Rh": [2.42, 2.43, 2.45, 2.49, 2.5, 2.56, 2.57, 2.72, 2.92, 2.95]}, "next_atom_beyond_those_A": 3.28, "Voronoi_volume_A3": 13.1, "from_the_nearest_Rh_site_A": 1.77}, "Ga_to_that_A": 4.41, "host_atoms_well_off_their_sites": 2, "over_the_lowest_form_eV": {"r²SCAN": 0.88}}], "lowest_form_over_the_lowest_state_of_Ga_here_eV": {"r²SCAN": 0.57, "PBEsol": 0.63, "RPBE": 0.55}, "main_hops": [{"hop": 1, "between_forms": ["C", "B"], "atoms_that_move_A": [["Rh", 1.79], ["Rh", 1.64], ["Rh", 1.43], ["Rh", 1.23], ["Rh", 1.14]], "Rh_at_the_top": {"height_A": 1.07, "neighbours_A": {"Rh": [2.63, 2.66, 2.71, 2.71, 2.71, 2.73, 2.73, 2.73, 2.73, 2.74], "Ga": [2.67]}, "next_atom_beyond_those_A": 3.53, "Voronoi_volume_A3": 14.8, "Bader_charge_e": -0.06}, "top_over_its_two_ends_eV": {"r²SCAN": [0.22, 0.43]}, "top_over_the_lowest_form_eV": {"r²SCAN": 0.81}}, {"hop": 2, "between_forms": ["E", "A"], "atoms_that_move_A": [["Rh", 2.57], ["Rh", 2.13], ["Ga", 1.66], ["Rh", 1.18]], "Ga_at_the_top": {"height_A": 1.07, "neighbours_A": {"Rh": [2.54, 2.6, 2.68, 2.7, 2.71, 2.71, 2.73, 2.74, 2.74, 2.75]}, "next_atom_beyond_those_A": 3.43, "Voronoi_volume_A3": 15.3, "Bader_charge_e": 0.65}, "top_over_its_two_ends_eV": {"r²SCAN": [0.11, 0.99]}, "top_over_the_lowest_form_eV": {"r²SCAN": 0.99}}, {"hop": 3, "between_forms": ["E", "D"], "atoms_that_move_A": [["Rh", 1.6], ["Rh", 1.48], ["Ga", 1.17], ["Rh", 1.12], ["Rh", 1.05]], "Ga_at_the_top": {"height_A": 1.01, "neighbours_A": {"Rh": [2.57, 2.61, 2.63, 2.64, 2.65, 2.7, 2.71, 2.73, 2.76, 2.8]}, "next_atom_beyond_those_A": 3.4, "Voronoi_volume_A3": 15.2, "Bader_charge_e": 0.64}, "top_over_its_two_ends_eV": {"r²SCAN": [0.14, 0.38]}, "top_over_the_lowest_form_eV": {"r²SCAN": 1.02}}], "lowest_route_along_[001]": {"hops_in_a_repeat": 6, "repeat_A": {"[001]": 3.8, "[1-30]": 0.0}, "highest_hop": 1, "migration_barrier_eV": {"r²SCAN": 0.81, "PBEsol": 0.84, "RPBE": 0.71}}, "lowest_route_along_[1-30]": {"hops_in_a_repeat": 6, "repeat_A": {"[001]": 0.0, "[1-30]": 6.01}, "highest_hop": 3, "migration_barrier_eV": {"r²SCAN": 1.02, "PBEsol": 1.01, "RPBE": 0.86}}}], "result": {"in the perfect crystal": {"carried_in_r²SCAN_by": "Ga in place of Rh, with one Rh vacancy", "activation_energy_eV": {"r²SCAN": 3.37, "PBEsol": 3.71, "RPBE": 3.13}}, "along [001]": {"carried_in_r²SCAN_by": "Ga as an interstitial, or on a site beside an interstitial Rh atom", "activation_energy_eV": {"r²SCAN": 1.39, "PBEsol": 1.47, "RPBE": 1.26}}, "along [1-30]": {"carried_in_r²SCAN_by": "Ga as an interstitial, or on a site beside an interstitial Rh atom", "activation_energy_eV": {"r²SCAN": 1.59, "PBEsol": 1.65, "RPBE": 1.42}}, "segregation_energy_eV_negative_if_bound": {"r²SCAN": -0.3, "PBEsol": -0.35, "RPBE": -0.28}, "easiest_top_over_the_lowest_state_in_the_perfect_crystal_eV": {"r²SCAN": 1.09, "PBEsol": 1.12, "RPBE": 0.98}, "easiest_direction_less_the_perfect_crystal_eV": {"r²SCAN": -1.98, "PBEsol": -2.24, "RPBE": -1.87}, "agreement": "The methods agree on the sign. In r²SCAN, PBEsol and RPBE the activation energy is lower along the boundary. They span 0.37 eV, or 17% of the largest.", "with_the_segregation_energy_counted": {"about": "That difference plus the segregation energy is the change in the activation energy of the flux of Ga, while it's dilute and in equilibrium with the perfect crystal. A strongly bound one soon fills its sites, and then gains less.", "easiest_direction_less_the_perfect_crystal_eV": {"r²SCAN": -2.27, "PBEsol": -2.59, "RPBE": -2.15}, "agreement": "The methods agree on the sign. In r²SCAN, PBEsol and RPBE that flux has a lower activation energy along the boundary. They span 0.44 eV, or 17% of the largest."}, "log10_rates": {"about": "The common logarithm of (kT/h) exp(−E/kT), per second, with that activation energy as E. The prefactor is assumed, and entropies and correlation are left out, so it may be off by a few powers of ten.", "at_100_C": {"easiest direction": {"r²SCAN": -5.9, "PBEsol": -7.0, "RPBE": -4.1, "spread": 2.9}, "perfect crystal": {"r²SCAN": -32.6, "PBEsol": -37.2, "RPBE": -29.4, "spread": 7.8}}, "at_400_C": {"easiest direction": {"r²SCAN": 2.7, "PBEsol": 2.1, "RPBE": 3.7, "spread": 1.6}, "perfect crystal": {"r²SCAN": -12.1, "PBEsol": -14.6, "RPBE": -10.3, "spread": 4.3}}}}, "structures": {"of": "Ga as an interstitial, or on a site beside an interstitial Rh atom, at the boundary, relaxed in r²SCAN", "cell_A": [[7.6012, 6.0093, 0.0], [-7.6012, 6.0093, 0.0], [0.0, 0.0, 23.541]], "boundary_at_z_A": 11.77, "symbols": "Rh Rh Rh Rh Rh Rh Rh Rh Rh Rh Rh Rh Rh Rh Rh Rh Rh Rh Rh Rh Rh Rh Rh Rh Rh Rh Rh Rh Rh Rh Rh Rh Rh Rh Rh Rh Rh Rh Rh Rh Rh Rh Rh Rh Rh Rh Rh Rh Rh Rh Rh Rh Rh Rh Rh Rh Rh Rh Rh Rh Rh Rh Rh Rh Rh Rh Rh Rh Rh Rh Rh Rh Rh Rh Rh Rh Rh Rh Rh Rh Rh Rh Rh Rh Rh Rh Rh Rh Rh Rh Rh Rh Rh Rh Rh Rh Rh Rh Rh Rh Rh Rh Rh Rh Rh Rh Rh Rh Rh Rh Rh Rh Rh Rh Rh Rh Rh Rh Rh Rh Rh Rh Rh Rh Rh Rh Rh Rh Rh Rh Rh Rh Rh Rh Rh Rh Rh Rh Rh Rh Rh Rh Rh Rh Rh Rh Rh Rh Rh Rh Rh Rh Ga", "lowest_form_A": [[-1.9, 8.8, 0.58], [-3.8, 6.89, 0.99], [-1.9, 11.11, 1.77], [-1.9, 8.11, 21.77], [-3.8, 9.9, 22.55], [-1.9, 11.8, 22.96], [1.9, 2.79, 0.58], [0.0, 0.88, 0.99], [1.9, 5.11, 1.77], [1.9, 2.1, 21.77], [0.0, 3.89, 22.55], [1.9, 5.79, 22.96], [1.9, 8.8, 0.58], [0.0, 6.89, 0.99], [1.9, 11.11, 1.77], [1.9, 8.11, 21.77], [0.0, 9.9, 22.55], [1.9, 11.8, 22.96], [5.7, 8.8, 0.58], [3.8, 6.89, 0.99], [5.7, 11.11, 1.77], [5.7, 8.11, 21.77], [3.8, 9.9, 22.55], [5.7, 11.8, 22.96], [-3.8, 9.31, 2.25], [-1.9, 7.51, 2.84], [-3.8, 11.7, 3.47], [-1.9, 9.89, 4.09], [-3.81, 8.1, 4.67], [-1.92, 6.3, 5.24], [-3.79, 10.5, 5.86], [-1.88, 8.68, 6.46], [-3.81, 6.9, 7.05], [-1.88, 11.11, 7.64], [-3.76, 9.27, 8.2], [-1.9, 7.46, 8.88], [-3.79, 11.72, 9.41], [-1.91, 9.84, 9.96], [-3.78, 8.06, 10.76], [-1.92, 6.17, 11.19], [-1.92, 9.23, 12.35], [-3.81, 11.15, 12.86], [-1.92, 6.93, 13.56], [-3.79, 8.73, 14.1], [-1.89, 10.52, 14.65], [-3.81, 6.33, 15.28], [-1.9, 8.14, 15.91], [-3.8, 9.94, 16.48], [-1.9, 11.72, 17.05], [-3.8, 7.52, 17.67], [-1.9, 9.33, 18.3], [-3.8, 11.12, 18.87], [-1.91, 6.9, 19.45], [-3.8, 8.71, 20.07], [-1.9, 10.52, 20.7], [-3.8, 6.31, 21.28], [0.0, 3.29, 2.26], [1.9, 1.5, 2.84], [0.0, 5.68, 3.48], [1.9, 3.88, 4.1], [0.0, 2.08, 4.68], [1.89, 0.29, 5.25], [-0.0, 4.49, 5.86], [1.89, 2.68, 6.5], [-0.0, 0.9, 7.1], [1.9, 5.09, 7.61], [-0.0, 3.29, 8.3], [1.88, 1.46, 8.94], [-0.0, 5.76, 9.42], [2.14, 3.88, 9.95], [-0.0, 1.46, 11.7], [2.04, 0.04, 11.19], [2.0, 3.25, 12.38], [-0.0, 5.26, 12.91], [1.9, 0.93, 13.52], [-0.0, 2.77, 14.08], [1.9, 4.53, 14.68], [-0.0, 0.32, 15.26], [1.89, 2.13, 15.9], [-0.0, 3.92, 16.5], [1.89, 5.71, 17.07], [-0.0, 1.51, 17.67], [1.9, 3.32, 18.3], [-0.0, 5.12, 18.88], [1.9, 0.89, 19.44], [-0.0, 2.7, 20.07], [1.9, 4.51, 20.7], [0.0, 0.3, 21.28], [0.0, 9.31, 2.25], [1.9, 7.51, 2.84], [0.0, 11.7, 3.47], [1.9, 9.89, 4.09], [0.0, 8.09, 4.64], [1.91, 6.3, 5.24], [-0.0, 10.5, 5.86], [1.88, 8.68, 6.46], [-0.0, 6.89, 7.02], [1.87, 11.11, 7.64], [-0.0, 9.28, 8.26], [1.89, 7.46, 8.88], [-0.0, 11.69, 9.53], [1.9, 9.84, 9.96], [-0.0, 8.1, 10.77], [1.91, 6.17, 11.19], [1.92, 9.23, 12.35], [-0.0, 11.06, 12.79], [1.91, 6.93, 13.56], [-0.0, 8.72, 14.04], [1.88, 10.52, 14.65], [-0.0, 6.34, 15.33], [1.89, 8.14, 15.91], [-0.0, 9.93, 16.47], [1.89, 11.72, 17.05], [-0.0, 7.53, 17.7], [1.9, 9.33, 18.3], [-0.0, 11.12, 18.87], [1.9, 6.91, 19.45], [-0.0, 8.71, 20.08], [1.9, 10.52, 20.7], [-0.0, 6.31, 21.29], [3.8, 9.31, 2.25], [5.7, 7.51, 2.84], [3.8, 11.7, 3.47], [5.7, 9.89, 4.1], [3.81, 8.1, 4.66], [5.71, 6.3, 5.25], [3.79, 10.5, 5.86], [5.71, 8.69, 6.5], [3.81, 6.9, 7.05], [5.7, 11.1, 7.61], [3.75, 9.27, 8.2], [5.72, 7.48, 8.93], [3.78, 11.72, 9.41], [5.45, 9.89, 9.95], [3.78, 8.06, 10.76], [5.56, 6.05, 11.19], [5.59, 9.26, 12.38], [3.8, 11.15, 12.86], [5.7, 6.94, 13.52], [3.78, 8.73, 14.1], [5.7, 10.54, 14.68], [3.81, 6.33, 15.28], [5.71, 8.14, 15.9], [3.79, 9.94, 16.49], [5.7, 11.72, 17.08], [3.8, 7.52, 17.67], [5.7, 9.33, 18.3], [3.8, 11.12, 18.87], [5.7, 6.9, 19.44], [3.8, 8.71, 20.07], [5.7, 10.52, 20.7], [3.8, 6.31, 21.28], [-0.0, 3.79, 10.96]], "top_of_the_easiest_route_A": [[-1.9, 8.8, 0.58], [-3.8, 6.89, 0.99], [-1.9, 11.11, 1.77], [-1.9, 8.11, 21.77], [-3.8, 9.9, 22.55], [-1.9, 11.8, 22.96], [1.9, 2.79, 0.58], [0.0, 0.88, 0.99], [1.9, 5.11, 1.77], [1.9, 2.1, 21.77], [0.0, 3.89, 22.55], [1.9, 5.79, 22.96], [1.9, 8.8, 0.58], [0.0, 6.89, 0.99], [1.9, 11.11, 1.77], [1.9, 8.11, 21.77], [0.0, 9.9, 22.55], [1.9, 11.8, 22.96], [5.7, 8.8, 0.58], [3.8, 6.89, 0.99], [5.7, 11.11, 1.77], [5.7, 8.11, 21.77], [3.8, 9.9, 22.55], [5.7, 11.8, 22.96], [-3.8, 9.31, 2.26], [-1.9, 7.51, 2.84], [-3.8, 11.71, 3.47], [-1.9, 9.9, 4.1], [-3.8, 8.1, 4.68], [-1.91, 6.32, 5.25], [-3.8, 10.53, 5.85], [-1.9, 8.71, 6.48], [-3.81, 6.92, 7.11], [-1.89, 11.14, 7.6], [-3.78, 9.33, 8.2], [-1.96, 7.51, 8.91], [-3.8, 11.83, 9.39], [-1.75, 9.9, 9.91], [-3.79, 7.45, 11.77], [-1.76, 6.1, 11.19], [-1.9, 9.28, 12.32], [-3.85, 11.14, 12.84], [-1.89, 6.91, 13.53], [-3.77, 8.73, 14.13], [-1.92, 10.52, 14.66], [-3.8, 6.29, 15.28], [-1.9, 8.11, 15.91], [-3.81, 9.91, 16.51], [-1.91, 11.69, 17.08], [-3.81, 7.5, 17.68], [-1.9, 9.3, 18.3], [-3.81, 11.11, 18.89], [-1.91, 6.89, 19.45], [-3.81, 8.7, 20.07], [-1.9, 10.51, 20.7], [-3.8, 6.3, 21.28], [0.0, 3.3, 2.26], [1.9, 1.5, 2.85], [-0.0, 5.7, 3.48], [1.9, 3.89, 4.1], [0.01, 2.1, 4.67], [1.91, 0.3, 5.26], [-0.0, 4.51, 5.85], [1.91, 2.7, 6.51], [0.02, 0.9, 7.08], [1.89, 5.07, 7.69], [-0.03, 3.29, 8.16], [1.93, 1.58, 9.05], [-0.02, 5.86, 9.37], [3.49, 3.64, 10.68], [1.05, 3.89, 10.32], [1.83, -0.02, 11.2], [1.88, 3.18, 12.53], [0.02, 5.05, 12.78], [1.89, 0.85, 13.56], [-0.06, 2.68, 14.1], [1.88, 4.49, 14.72], [-0.02, 0.29, 15.28], [1.89, 2.1, 15.9], [-0.02, 3.9, 16.49], [1.9, 5.69, 17.07], [-0.01, 1.49, 17.67], [1.89, 3.3, 18.3], [-0.01, 5.1, 18.87], [1.89, 0.88, 19.44], [-0.0, 2.69, 20.07], [1.9, 4.5, 20.7], [0.0, 0.29, 21.28], [0.0, 9.32, 2.25], [1.9, 7.51, 2.85], [0.01, 11.71, 3.47], [1.9, 9.9, 4.09], [-0.0, 8.12, 4.66], [1.9, 6.32, 5.26], [0.02, 10.53, 5.86], [1.92, 8.72, 6.46], [-0.0, 6.92, 7.02], [1.92, 11.15, 7.68], [0.03, 9.3, 8.22], [1.92, 7.5, 8.84], [0.01, 11.71, 9.46], [1.92, 9.84, 9.96], [-0.03, 8.14, 10.74], [1.89, 6.27, 11.19], [1.89, 9.11, 12.35], [-0.01, 11.11, 12.83], [-0.07, 1.78, 11.24], [-0.03, 8.71, 14.07], [1.89, 10.47, 14.64], [-0.02, 6.3, 15.25], [1.89, 8.1, 15.91], [-0.0, 9.9, 16.47], [1.89, 11.7, 17.04], [-0.0, 7.49, 17.67], [1.89, 9.31, 18.3], [-0.01, 11.1, 18.86], [1.89, 6.89, 19.45], [-0.0, 8.7, 20.07], [1.9, 10.51, 20.69], [-0.0, 6.3, 21.29], [3.8, 9.31, 2.25], [5.7, 7.51, 2.84], [3.8, 11.71, 3.47], [5.7, 9.9, 4.09], [3.81, 8.11, 4.64], [5.72, 6.32, 5.24], [3.8, 10.52, 5.87], [5.68, 8.7, 6.46], [3.81, 6.92, 7.03], [5.68, 11.13, 7.63], [3.83, 9.3, 8.27], [5.77, 7.49, 8.94], [3.82, 11.7, 9.52], [5.76, 9.87, 9.98], [3.85, 8.13, 10.73], [5.6, 6.08, 11.19], [5.65, 9.24, 12.37], [3.77, 11.03, 12.81], [5.67, 6.9, 13.54], [3.79, 8.69, 14.08], [5.69, 10.51, 14.66], [3.8, 6.29, 15.29], [5.68, 8.1, 15.91], [3.79, 9.9, 16.48], [5.68, 11.7, 17.07], [3.79, 7.5, 17.68], [5.69, 9.31, 18.3], [3.8, 11.1, 18.86], [5.69, 6.89, 19.45], [3.79, 8.7, 20.07], [5.7, 10.51, 20.7], [3.8, 6.3, 21.29], [1.88, 6.88, 13.58]]}, "run_times": ["search for forms and paths on the learned potential PET-MAD, 30 runs (107 to 153 atoms): 2 to 1,119 s each on 8 vCPUs (AMD EPYC, AMD EPYC 9755, Intel Xeon).", "search for forms and paths on the learned potential PET-MAD, 3 runs (151 to 153 atoms): 55 to 5,343 s each on 16 vCPUs (AMD EPYC, AMD EPYC 9755).", "force constants on the learned potential PET-MAD, from which DFT's optimiser starts, 31 runs (151 to 153 atoms): 42 to 246 s each on 8 vCPUs (AMD EPYC, AMD EPYC 9755, Intel Xeon).", "r²SCAN relaxations of forms, paths and saddles in the DFT code, 38 runs (151 to 153 atoms): 10 to 213 s each on one H100.", "r²SCAN single point, with a search for lower electronic states, in the DFT code, 32 runs (107 to 153 atoms): 33 to 61 s each on one H100.", "PBEsol stresses of the perfect crystal, for its lattice, in the DFT code (1 atoms): 6 s on 16 vCPUs (AMD EPYC).", "PBEsol single point, with a search for lower electronic states, in the DFT code, 12 runs (151 to 153 atoms): 24 to 46 s each on one H100.", "RPBE stresses of the perfect crystal, for its lattice, in the DFT code (1 atoms): 5 s on 16 vCPUs (AMD EPYC).", "RPBE single point, with a search for lower electronic states, in the DFT code, 12 runs (151 to 153 atoms): 26 to 36 s each on one H100.", "r²SCAN single point, with a search for lower electronic states, in the DFT code, 2 runs (108 to 152 atoms): 39 to 40 s each on one H200.", "PBEsol single point, with a search for lower electronic states, in the DFT code (152 atoms): 24 s on one H200.", "RPBE single point, with a search for lower electronic states, in the DFT code (152 atoms): 23 s on one H200.", "r²SCAN relaxations of forms, paths and saddles in the DFT code, 5 runs (107 to 108 atoms): 270 to 1,252 s each on 8 vCPUs (AMD EPYC, AMD EPYC 9755, Intel Xeon).", "PBEsol single point, with a search for lower electronic states, in the DFT code, 5 runs (107 to 108 atoms): 139 to 386 s each on 8 vCPUs (AMD EPYC, AMD EPYC 9755).", "RPBE single point, with a search for lower electronic states, in the DFT code, 5 runs (107 to 108 atoms): 259 to 761 s each on 8 vCPUs (AMD EPYC, AMD EPYC 9755)."]}